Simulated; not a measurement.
{"formula": "Nb10Si7", "space_group": "P-31m", "property": "plasma frequency and Fermi velocity", "method": {"name": "r²SCAN", "program": "The DFT code and BoltzTraP2 26.3.1", "known_error": "In our tests on 28 metals, its plasma frequencies missed the measured ones by 13% in the median and were mostly too high, most of all in the magnets Fe and FeSn, at 1.7 and 2.6 times the measured."}, "notes": ["BoltzTraP2 interpolated the bands from 1688 irreducible k-points. The sums over the Fermi surface are at 300 K, without spin–orbit coupling. The plasma frequency is Drude's, unscreened. All electrons are taken to have one mean free path λ, which isn't calculated. Correlations that make electrons heavier are left out."], "values": {"plasma_frequency_eV": 2.75, "rms_fermi_velocity_1e5_m_per_s": 2.88, "resistivity_times_mean_free_path_1e-16_ohm_m2": 20.7, "lowest_plasma_frequency_eV": 2.63, "highest_plasma_frequency_eV": 2.81, "resistivity_times_mean_free_path_along_best_axis_1e-16_ohm_m2": 19.7, "resistivity_times_mean_free_path_along_worst_axis_1e-16_ohm_m2": 23.2}, "structure": {"cell": {"a": 7.682, "c": 5.315}, "sites": [["Nb", "2c", "1/3", "2/3", 0], ["Nb", "2d", "1/3", "2/3", 0.5], ["Nb", "6k", 0.2616, 0, 0.2664], ["Si", "1a", 0, 0, 0], ["Si", "6k", 0.3929, 0, 0.7518]], "relaxed_in": "r²SCAN", "starting_structure": "a guess, made by putting other elements into another crystal's structure, and relaxing or resizing it with learned potentials"}, "ground_state": {"method": "r²SCAN", "program": "dft", "energy_above_hull_meV_per_atom": 47, "magnetic_order": "none"}, "notes_on_the_results": {"notes": ["The plasma frequency is 2.81 eV in the ab plane and 2.63 along c, with a root mean square of 2.75. On their own k-mesh, these sums have 0.56 states per eV and atom at the Fermi level.", "The resistivity times λ is 19.7 × 10⁻¹⁶ Ω m² in the ab plane and 23.2 along c, with a harmonic mean of 20.7."]}, "run_times": {"this_property": ["r²SCAN single point with band energies, 10 runs (17 atoms, 200 k-points): from 12 s (bands at 44 k-points) to 41 s (bands at 844 k-points) on 16 vCPUs (AMD EPYC), summing to 4.4 min.", "BoltzTraP2, band interpolation and Boltzmann transport, 5 runs (17 atoms, 8 bands): from 3 s (44 irreducible k-points) to 21 s (1,688 irreducible k-points) on 4 vCPUs (AMD EPYC), summing to 38 s.", "Together these used 73 vCPU-minutes."]}}